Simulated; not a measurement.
{"material": "amorphous As₂₂Si₁₉S₅₉", "family": "chalcogenide glasses", "design": {"Ge": 0, "As": 22, "Sb": 0, "Si": 19, "Ga": 0, "chalcogens": {"S": 100}}, "nominal_atomic_percent": {"As": 22, "Si": 19, "S": 59.0}, "method": "One small cell of this glass, which a learned potential quenched from the melt. r²SCAN-D3 in the DFT code relaxed the atoms without spin, in a cell whose volume the potential had set, and HSE06 was run on the result. A gap lies between a cell's highest filled and lowest empty levels at Γ. The gap without tail states leaves about four orbitals per hundred atoms out of each band. The formation energy is from the elements' crystals, with no correction. The quench is many orders of magnitude faster than any real melt's, and the glass has no hydrogen or pores, so a deposited film may be denser or lighter. This composition may crystallise or unmix when it is really melted. In tests r²SCAN-D3 lowered the potential's resting cells by 20 to 75 meV/atom, so the potential's structures are approximate.", "check_against_measurements": "None of these values has been checked against measurements.", "atoms_in_the_cell": {"As": 18, "S": 48, "Si": 16}, "shows_crystalline_order": false, "formation_energy_ev_per_atom": -0.406, "r2scan_gap_ev": 1.484, "r2scan_gap_without_tail_states_ev": 2.425, "hse06_gap_ev": 2.069, "hse06_gap_without_tail_states_ev": 3.027, "relaxation": {"converged": true, "steps": 12, "energy_change_ev": -1.467, "largest_force_left_ev_per_angstrom": 0.044}, "structure_from_the_learned_potential": {"cubic_cell_side_angstrom": 13.544, "positions_angstrom": {"As": [[11.514, 11.19, 11.323], [5.067, 3.846, 12.401], [6.562, 5.247, 5.55], [9.539, 10.133, 12.379], [12.3, 1.31, 5.726], [7.849, 7.378, 3.548], [1.042, 13.002, 7.914], [9.963, 0.415, 5.29], [12.797, 8.964, 12.326], [3.682, 5.887, 12.82], [6.109, 10.241, 4.209], [1.194, 1.009, 3.332], [8.474, 2.023, 13.362], [6.409, 4.604, 0.824], [5.492, 6.919, 0.607], [2.657, 4.957, 1.368], [9.572, 12.266, 0.122], [4.63, 3.899, 2.44]], "S": [[8.926, 0.209, 12.069], [8.087, 9.276, 4.774], [9.072, 2.305, 4.379], [10.263, 13.062, 3.238], [5.726, 6.87, 4.183], [10.375, 2.271, 1.046], [7.403, 2.77, 7.812], [0.285, 6.904, 8.141], [3.223, 2.783, 1.095], [3.211, 0.039, 3.727], [11.71, 8.995, 2.542], [13.529, 13.259, 4.767], [6.502, 6.346, 7.563], [6.508, 4.593, 10.755], [12.224, 0.14, 7.851], [11.482, 7.587, 11.077], [10.802, 6.175, 0.662], [3.591, 6.95, 9.577], [12.416, 10.007, 8.315], [10.248, 4.341, 11.382], [0.528, 9.044, 5.251], [4.898, 0.585, 6.473], [6.841, 12.392, 4.139], [3.239, 6.711, 6.368], [2.353, 9.757, 7.982], [7.556, 12.71, 7.71], [11.214, 7.738, 5.946], [7.744, 10.492, 11.048], [1.087, 8.849, 11.01], [4.11, 3.828, 8.225], [0.992, 12.129, 10.001], [3.077, 10.546, 1.801], [0.873, 13.317, 1.451], [8.663, 5.841, 4.986], [12.41, 3.666, 8.663], [5.182, 10.548, 6.268], [1.619, 1.541, 8.534], [0.479, 7.494, 0.296], [5.55, 1.217, 9.909], [13.058, 6.163, 3.359], [4.279, 13.201, 0.371], [11.803, 12.283, 13.267], [12.593, 1.487, 11.07], [13.391, 4.796, 11.956], [4.394, 10.108, 12.052], [6.552, 10.537, 0.894], [6.824, 7.559, 12.439], [7.392, 1.014, 1.562]], "Si": [[12.933, 8.443, 6.953], [0.754, 10.121, 9.356], [12.494, 8.009, 4.262], [12.13, 3.543, 10.777], [6.367, 0.896, 7.965], [6.427, 9.646, 12.488], [5.896, 3.222, 9.264], [12.426, 7.206, 1.611], [4.464, 5.91, 7.923], [6.13, 12.433, 6.133], [13.133, 1.722, 9.035], [9.268, 1.265, 2.539], [2.29, 7.629, 8.033], [2.846, 12.664, 1.851], [4.553, 11.106, 0.385], [11.542, 5.814, 12.233]]}}, "structure_relaxed_by_dft": {"cubic_cell_side_angstrom": 13.544, "positions_angstrom": {"As": [[11.245, 11.198, 11.103], [4.896, 3.656, 12.591], [6.82, 5.211, 5.347], [9.43, 10.374, 12.553], [12.124, 1.134, 5.55], [8.158, 7.306, 3.291], [0.935, 13.059, 7.768], [9.874, 0.016, 5.238], [12.477, 9.306, 12.196], [3.401, 5.659, 12.597], [6.292, 9.976, 4.34], [1.206, 1.018, 3.354], [8.077, 2.154, 13.456], [6.111, 4.723, 0.954], [5.059, 6.896, 0.453], [2.256, 4.944, 1.138], [9.576, 12.672, 13.523], [4.242, 4.267, 2.531]], "S": [[8.612, 0.492, 12.006], [8.411, 9.209, 4.534], [8.854, 1.951, 4.618], [10.168, 13.006, 3.066], [6.005, 6.805, 3.895], [9.99, 2.444, 1.156], [7.27, 2.534, 8.026], [0.783, 7.01, 8.428], [3.087, 2.765, 1.342], [3.194, 13.517, 3.634], [11.747, 8.66, 2.846], [13.417, 13.13, 4.654], [6.866, 6.279, 7.399], [6.37, 4.435, 10.945], [12.192, 0.294, 7.799], [11.287, 7.757, 11.019], [11.025, 6.094, 0.692], [4.213, 7.228, 9.558], [12.679, 10.061, 8.19], [10.309, 4.519, 11.273], [0.774, 8.776, 5.277], [4.708, 0.166, 6.761], [6.822, 12.201, 4.45], [3.56, 6.93, 6.388], [2.633, 9.967, 8.21], [7.428, 12.586, 8.077], [11.562, 7.387, 6.287], [7.736, 10.418, 11.078], [1.009, 9.253, 11.246], [4.155, 4.023, 8.16], [1.002, 12.369, 9.901], [2.999, 10.55, 1.693], [0.836, 13.459, 1.411], [8.927, 5.686, 4.71], [12.352, 3.896, 8.435], [5.516, 10.088, 6.507], [1.579, 1.669, 8.097], [0.746, 7.466, 0.543], [5.076, 1.238, 10.026], [13.154, 5.826, 3.485], [4.144, 13.174, 0.154], [11.734, 12.538, 12.88], [12.782, 1.79, 10.886], [13.482, 5.105, 11.718], [4.363, 10.062, 11.946], [6.481, 10.522, 0.832], [6.726, 7.473, 12.52], [7.145, 1.011, 1.675]], "Si": [[13.295, 8.317, 7.084], [0.882, 10.274, 9.414], [12.672, 7.644, 4.461], [12.202, 3.836, 10.608], [6.146, 0.727, 8.251], [6.374, 9.542, 12.453], [5.726, 3.181, 9.378], [12.691, 7.028, 1.723], [4.812, 6.04, 7.885], [6.097, 12.116, 6.447], [13.158, 2.004, 8.819], [9.039, 1.223, 2.608], [2.737, 7.826, 8.142], [2.786, 12.673, 1.721], [4.491, 11.076, 0.264], [11.592, 6.006, 12.199]]}}, "run_times": ["a learned potential's quench at 0.5 K/ps in LAMMPS, 4 melts to a run, 4 runs (400 atoms): 4,292 to 5,902 s each on 4 vCPUs (AMD EPYC, Intel Xeon).", "a learned potential's quench of 6 small cells in LAMMPS (80 atoms): 232 s on 4 vCPUs (AMD EPYC).", "r²SCAN-D3 relaxation, 6 runs (80 to 83 atoms): 85 to 315 s each on 16 vCPUs (AMD EPYC, Intel Xeon).", "r²SCAN-D3 single point, 6 runs (80 to 83 atoms): 12 to 29 s each on 16 vCPUs (Intel Xeon).", "HSE06 single point, 6 runs (80 to 83 atoms): 17 to 36 s each on 16 vCPUs (AMD EPYC, Intel Xeon)."]}